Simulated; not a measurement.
{"material": "amorphous As₅₀Te₅₀", "family": "chalcogenide glasses", "design": {"Ge": 0, "As": 50, "Sb": 0, "Si": 0, "Ga": 0, "chalcogens": {"Te": 100}}, "nominal_atomic_percent": {"As": 50, "Te": 50.0}, "method": "One small cell of this glass, which a learned potential quenched from the melt. r²SCAN-D3 in the DFT code relaxed the atoms without spin, in a cell whose volume the potential had set, and HSE06 was run on the result. A gap lies between a cell's highest filled and lowest empty levels at Γ. The gap without tail states leaves about four orbitals per hundred atoms out of each band. The formation energy is from the elements' crystals, with no correction. The quench is many orders of magnitude faster than any real melt's, and the glass has no hydrogen or pores, so a deposited film may be denser or lighter. This composition may crystallise or unmix when it is really melted. In tests r²SCAN-D3 lowered the potential's resting cells by 20 to 75 meV/atom, so the potential's structures are approximate.", "check_against_measurements": "None of these values has been checked against measurements.", "atoms_in_the_cell": {"As": 40, "Te": 40}, "shows_crystalline_order": false, "formation_energy_ev_per_atom": 0.105, "r2scan_gap_ev": 0.707, "r2scan_gap_without_tail_states_ev": 1.085, "hse06_gap_ev": 1.02, "hse06_gap_without_tail_states_ev": 1.419, "relaxation": {"converged": true, "steps": 22, "energy_change_ev": -3.191, "largest_force_left_ev_per_angstrom": 0.044}, "structure_from_the_learned_potential": {"cubic_cell_side_angstrom": 13.614, "positions_angstrom": {"As": [[7.85, 6.696, 11.334], [11.867, 13.016, 9.467], [5.661, 7.054, 12.517], [5.588, 0.123, 4.73], [6.769, 5.552, 7.929], [10.602, 9.541, 2.639], [1.99, 12.389, 11.368], [4.357, 5.337, 7.45], [11.801, 11.858, 7.2], [2.51, 7.0, 13.183], [1.49, 9.945, 11.128], [7.893, 2.949, 5.713], [6.603, 5.903, 0.901], [0.955, 6.481, 9.929], [12.294, 9.687, 4.471], [7.181, 4.393, 3.802], [10.21, 13.587, 6.388], [9.542, 7.279, 3.069], [6.772, 10.309, 5.375], [6.743, 12.513, 6.592], [7.293, 2.482, 2.217], [8.853, 5.726, 13.456], [10.631, 1.316, 8.437], [4.177, 12.208, 12.562], [11.854, 1.318, 5.108], [13.022, 7.258, 6.984], [13.492, 8.017, 3.059], [6.395, 9.344, 13.143], [8.749, 3.354, 12.749], [2.356, 8.375, 3.213], [3.21, 3.439, 0.257], [0.867, 2.773, 0.857], [13.568, 11.668, 3.613], [4.712, 4.266, 3.986], [9.735, 12.069, 10.444], [7.836, 1.015, 4.123], [2.946, 5.565, 1.552], [12.908, 5.256, 8.487], [0.513, 5.053, 1.761], [1.688, 7.688, 7.89]], "Te": [[11.605, 0.093, 2.811], [5.184, 0.966, 12.03], [11.24, 8.959, 9.088], [7.065, 7.976, 2.499], [9.444, 6.98, 5.706], [4.543, 12.402, 8.063], [1.517, 1.951, 3.286], [4.081, 1.787, 2.135], [0.837, 3.576, 6.854], [2.318, 10.516, 4.74], [6.302, 7.967, 8.926], [9.018, 9.548, 6.706], [5.545, 10.622, 10.938], [9.95, 12.926, 12.96], [10.385, 3.724, 5.26], [1.027, 2.759, 11.123], [8.412, 0.538, 9.569], [10.966, 3.44, 11.325], [8.88, 9.071, 12.375], [4.629, 9.338, 6.887], [12.127, 0.993, 12.29], [12.499, 9.835, 11.668], [1.309, 10.2, 8.535], [7.392, 12.207, 1.398], [6.743, 4.231, 10.178], [13.137, 10.741, 0.839], [4.799, 1.389, 9.291], [1.118, 12.918, 0.182], [13.506, 6.475, 13.277], [8.993, 11.392, 3.619], [0.833, 1.384, 8.637], [4.657, 6.713, 5.212], [9.812, 2.822, 1.507], [2.898, 4.733, 10.315], [10.712, 6.367, 9.959], [0.322, 13.025, 6.139], [2.995, 9.296, 0.813], [5.078, 11.747, 2.97], [4.532, 2.95, 6.295], [0.234, 6.003, 4.794]]}}, "structure_relaxed_by_dft": {"cubic_cell_side_angstrom": 13.614, "positions_angstrom": {"As": [[7.946, 6.806, 11.569], [11.989, 13.143, 9.42], [5.734, 6.97, 12.697], [5.669, 0.245, 4.57], [7.344, 4.972, 8.511], [10.463, 9.382, 2.482], [1.862, 12.305, 11.138], [5.043, 5.681, 8.072], [11.824, 12.105, 7.127], [2.421, 6.915, 13.021], [1.33, 9.824, 10.942], [7.699, 2.792, 5.865], [6.408, 5.867, 1.233], [1.031, 6.639, 9.786], [12.23, 9.4, 4.246], [6.956, 4.44, 4.129], [10.358, 0.479, 6.526], [9.345, 7.32, 3.288], [6.676, 10.414, 5.352], [6.698, 12.621, 6.478], [7.305, 2.742, 2.349], [8.719, 5.509, 0.381], [10.984, 1.685, 8.611], [3.965, 11.846, 12.372], [11.99, 1.856, 5.359], [13.139, 7.156, 6.84], [13.431, 7.638, 2.96], [6.182, 9.358, 13.247], [8.486, 3.326, 12.857], [2.263, 8.055, 3.411], [3.411, 3.387, 0.254], [1.056, 2.479, 0.333], [13.497, 11.294, 3.295], [4.433, 4.345, 4.108], [9.719, 12.263, 10.074], [7.94, 1.056, 4.046], [2.534, 5.417, 1.388], [13.01, 5.279, 8.48], [0.131, 4.689, 1.2], [1.863, 7.561, 7.62]], "Te": [[11.808, 1.149, 2.846], [5.612, 0.205, 11.878], [11.123, 8.909, 9.035], [6.894, 8.057, 2.648], [9.484, 7.319, 5.888], [4.395, 12.539, 7.754], [1.039, 1.889, 2.972], [4.131, 2.171, 2.531], [1.472, 3.328, 6.762], [2.113, 10.442, 4.467], [6.966, 7.537, 9.156], [8.962, 9.964, 6.627], [4.879, 9.84, 10.971], [10.088, 12.782, 12.655], [10.133, 3.841, 5.748], [0.822, 2.798, 10.88], [8.591, 0.94, 9.477], [10.816, 3.736, 11.779], [8.666, 9.239, 12.4], [4.756, 9.365, 6.832], [11.933, 1.179, 12.57], [12.278, 9.927, 11.29], [1.425, 10.074, 8.328], [7.71, 12.481, 1.333], [6.595, 4.023, 10.843], [13.341, 10.388, 0.782], [4.785, 1.112, 9.379], [0.791, 12.813, 13.49], [13.365, 6.442, 12.913], [9.321, 11.547, 3.449], [1.002, 1.164, 8.343], [5.521, 6.891, 5.78], [9.843, 3.492, 1.844], [2.711, 4.726, 10.519], [10.777, 6.211, 9.57], [0.337, 13.11, 5.986], [3.077, 8.923, 1.048], [5.313, 12.072, 2.658], [4.311, 3.197, 6.511], [13.472, 5.673, 4.706]]}}, "run_times": ["a learned potential's quench at 0.5 K/ps in LAMMPS, 4 melts to a run, 4 runs (400 atoms): 4,747 to 6,310 s each on 4 vCPUs (AMD EPYC).", "a learned potential's quench of 6 small cells in LAMMPS (80 atoms): 251 s on 4 vCPUs (AMD EPYC).", "r²SCAN-D3 relaxation, 6 runs (80 atoms): 173 to 575 s each on 16 vCPUs (AMD EPYC, Intel Xeon).", "r²SCAN-D3 single point, 6 runs (80 atoms): 10 to 38 s each on 16 vCPUs (AMD EPYC, Intel Xeon).", "HSE06 single point, 6 runs (80 atoms): 27 to 100 s each on 16 vCPUs (AMD EPYC, Intel Xeon)."]}